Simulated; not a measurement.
{"film": "amorphous In–Ga–Zn oxide (In:Ga:Zn = 1:4:1)", "defect": "one Cl in place of an O", "series": "Cl atoms in place of O in amorphous In–Ga–Zn oxide (In:Ga:Zn = 1:4:1), from site to site", "method": "Plane-wave PAW DFT in our DFT code, at the one k-point (¼, ¼, ¼) and at the film's own fixed lattice. r²SCAN found the structures, with the middle of a smooth cutoff at 330 eV in the searches and then at 540 eV. HSE06, DD-PBE0 and HISS are single points at those structures, at 510 eV. DD-PBE0 has 1/ε∞ = 0.294 of exact exchange, by the film's calculated ε∞, and HISS is a double range-separated hybrid. An even number of electrons was relaxed without spin, and then tested for a lower magnetic state in r²SCAN, but not in the hybrids. \"HSE06, relaxed\" is no single point, but has each structure converged again in HSE06. At each charge DFT relaxed starting structures about the site. Where a first round of those gave a form of the wanted sort, with an even number of electrons, a learned potential proposed more. The lowest form of that sort was taken, which needn't be the lowest in the cell. Where hops were searched, it then settled, step by step, into any lower minimum that it reaches with its charge kept, either over less than 0.2 eV or, if that minimum is no hop away, by a way no higher than its lowest hop. The film wasn't annealed about it. At +1 it's the ion Cl⁻ at the chosen O's site, or within 2.5 Å of it. At −1, r²SCAN searched for a form that traps two further electrons on metals, of which one lies within 4.2 Å of that site or of the ion. Where there is none, or the level (+1/−1) lies over the conduction edge, it's a shallow donor as far as this search shows, and any such trap is at most metastable. Its starts had the ion at or beside its site, so that form and level are for an ion that has had no time to diffuse away. Parting into a neutral vacancy and a distant ion is often lower, and is estimated apart, where both were calculated. That adds the vacancy's formation energy to that of the added ion that is its cell's lowest in r²SCAN, with no interaction or barrier. Charge 0 wasn't searched, since all three traps of one electron that we tested gave it to the band in a larger cell. A hop moves the defect by over 1.5 Å, or changes which anions are bonded to each other. It keeps its charge all the way, and in r²SCAN has a barrier back of at least 0.15 eV. Ways on which the charge leaves for a band weren't aimed at, and don't count. A move of under 2.5 Å counts only if the ion both loses a metal and gains one. Changing places with an O was hardly searched. A hop may only cross the void that it's in, and leaving that can take several times as much, so the lowest doesn't show how mobile it is. Its hops were aimed at places between the film's atoms. Most leave its own site vacant, though an O may move in. Those by way of a second vacancy, which may be far lower, weren't searched. A hop's barrier is r²SCAN's highest saddle over the start, with no zero-point energy or correction for images. Where it has several, those within 0.1 eV of that one were tested too, and some lower ones, as where its prefactor is large. Its rate adds the waiting time over any of them that lengthens the wait by a quarter or more in some method. An untested one may still be the slowest. A rate is along that one way, and counts no time in any minimum but the start. A hop's end may fall further. A single hop may be undone, so these aren't the activation energies of diffusion. Climbing-image nudged elastic bands (NEBs) ran towards the likeliest neighbouring minima. A saddle was sought at each hump, and any that converged was relaxed down both sides, until saddles, or NEBs with no hump, joined the two ends, or a few rounds had run. The lowest hops found are given, with each sort of end in turn. Rates are from harmonic transition-state theory with quantum modes and no thermal expansion, times Skodje and Truhlar's tunnelling factor for a parabolic barrier. A prefactor is one saddle's rate divided by exp(−barrier/kT), so it includes the zero-point energy, which the barrier leaves out. Every method's rate has r²SCAN's prefactor, in which any other mode within 15 cm⁻¹ of zero counts as 15. The modes are the whole cell's, at the lower cutoff. Structures and charges are r²SCAN's. A way that was still unjoined after a few rounds of NEBs was dropped, unless those put it under every joined hop, in which case more were run. In, Ga and Zn count as bonded to O, F or N within 2.65, 2.35 and 2.5 Å, and to Cl within 0.35 more. Two anions are bonded within 2.1 Å, or 2.3 with Cl. A metal's count of O leaves out an added O₂. Its bond to O is broken or made if it passes that length by 0.15 Å on both sides.", "film's_making": "The film is modelled by 8 cubic, periodic and stoichiometric cells of 174 atoms, with no surface and no hydrogen of their own. A learned potential cooled each from a melt, at 10 K/ps from 1,900 to 700 K, at no pressure. r²SCAN relaxed the cells to zero pressure, though a cube keeps a shear stress of about 1 GPa, and aged them: it put a vacancy (neutral, and +2) or a proton at each O, or a hydride beside each metal atom, relaxed, undid that and relaxed again, and kept any form that was over 0.04 eV lower with no O–O or metal–metal bond. A wider search can still find lower ones. A sputtered or ALD film isn't made so, and its structure may differ.", "known_errors": "At 14 sites of seven such defects in two compositions, r²SCAN's search was repeated with about twice the starts and paths. Two, of F and Cl in an O's place, found lower starts and hadn't ended. Of the others' 14 lowest barriers, eight stayed within 0.05 eV, and six fell, by 3 to 23%, so a lower hop is often missed. Converged again in cells four times as large, in r²SCAN at the lower cutoff, 13 barriers moved by 0.06 eV (root mean square; 4% of their mean), and one of them by about 20%. Another, which moves 26 atoms, didn't converge there. At the same structures, 94 r²SCAN barriers, none of them O₂'s, differed in VASP by 0.05 eV (root mean square; 4% of their mean), and the oxide ion's by 9%. Against the RPA at the same structures, 131 barriers of F, Cl, N₂ and the oxide ion differed by 8% in r²SCAN, 4% in HSE06, 5% in DD-PBE0 and 14% in HISS (root mean squares, over their mean of 1.3 eV). These defects' prefactors weren't tested, and nor was the harmonic approximation.", "lab_check": "We know of no measured barrier or rate that is surely this defect's, so these values are unchecked.", "cell": {"atoms": "In12 Ga48 Zn12 O102", "side_Å": 12.89, "film's_density_g/cm³": 5.53}, "site": "cell 7, site 161 (InGaZn2), an O that was chosen at random, apart from its cell's others", "charges": [{"charge": "+1", "start": {"it_is": "a chloride ion", "its_anions": [{"atom": "Cl", "its_metals_(and_how_many_O_each_has)": "Zn at 2.32 Å (3 O), Zn at 2.42 Å (3 O), Ga at 2.60 Å (5 O), In at 2.60 Å (5 O)", "Bader_charge_e": -0.65}]}, "search": "18 relaxations at neighbouring places, 19 NEBs and 15 saddles, some of which may be the same", "hops": [{"hop": "Cl moves to another place", "its_move_Å": 2.78, "its_metals": {"kept": "InZn", "lost": "GaZn", "gained": "Ga2"}, "from_its_site_at_the_start_and_the_end_Å": [0.4, 2.5], "an_O_ends_within_1_Å_of_where_it_was": false, "saddles_on_the_way": 3, "film's_change": {"furthest_move": "Cl by 2.78 Å", "move_over_0.5_Å": "1 Cl, 10 O, 4 Ga and 2 Zn", "bonds_broken": "2 In–O, 6 Ga–O and 1 Zn–O", "bonds_made": "2 In–O, 6 Ga–O and 2 Zn–O"}, "saddle": {"its_unstable_mode_moves_most": "Cl", "its_anions": [{"atom": "Cl", "its_metals_(and_how_many_O_each_has)": "In at 2.41 Å (5 O), Zn at 2.62 Å (5 O)", "Bader_charge_e": -0.68}], "atoms_within_3.5_Å_of_the_moving_Cl_xyz": "Cl 0.00 0.00 0.00; In 2.30 -0.72 0.15; O -1.07 1.73 -1.54; Zn -1.85 1.79 0.49; O -1.31 0.93 2.12; Ga 0.09 -0.15 2.76; O 1.19 -2.38 -0.92; O -1.38 -2.13 1.29; O 2.15 0.04 -1.90; O 1.83 -0.57 2.24; Ga -0.11 -2.94 0.27; In 0.79 1.69 -2.43; Ga -2.80 -1.34 0.49; O -3.14 0.34 -0.33; Ga 1.21 -1.54 -2.64; Ga -2.51 0.68 -2.11", "imaginary_wavenumber_cm⁻¹": 69}, "end": {"it_is": "a chloride ion", "its_anions": [{"atom": "Cl", "its_metals_(and_how_many_O_each_has)": "Ga at 2.36 Å (4 O), Ga at 2.37 Å (4 O), Zn at 2.80 Å (4 O), In at 2.90 Å (5 O)", "Bader_charge_e": -0.67}]}, "end_over_the_start_eV": {"r²SCAN": 1.18, "HSE06": 1.17, "DD-PBE0": 1.22, "HISS": 1.36, "HSE06, relaxed": 1.15}, "barrier_eV": {"r²SCAN": 2.12, "HSE06": 2.13, "DD-PBE0": 2.16, "HISS": 2.26, "HSE06, relaxed": 2.12}, "barrier's_range_across_methods": {"eV": 0.14, "percent_of_their_mean": 6}, "zero-point_change_eV": -0.01, "rates": {"100 °C": {"prefactor_THz": 10.0, "log10_of_the_rate_per_second": {"r²SCAN": -15.6, "HSE06": -15.7, "DD-PBE0": -16.1, "HISS": -17.5, "HSE06, relaxed": -15.6}, "range_in_decades": 1.8}, "250 °C": {"prefactor_THz": 11.0, "log10_of_the_rate_per_second": {"r²SCAN": -7.4, "HSE06": -7.5, "DD-PBE0": -7.8, "HISS": -8.7, "HSE06, relaxed": -7.4}, "range_in_decades": 1.3}, "400 °C": {"prefactor_THz": 11.0, "log10_of_the_rate_per_second": {"r²SCAN": -2.8, "HSE06": -2.9, "DD-PBE0": -3.1, "HISS": -3.9, "HSE06, relaxed": -2.8}, "range_in_decades": 1.0}}, "notes": ["Much of the cell rearranges on the way, so its barrier and prefactor may depend strongly on the cell's size."]}], "barriers_of_the_other_hops_that_were_found,_in_r²SCAN_at_the_lower_cutoff_eV": [2.18]}], "note_on_the_runs": "A run of rough relaxations has up to four, with the time of all and the steps of the longest.", "run_times": ["rough r²SCAN relaxations of a search, in our DFT code, 5 runs (174 atoms): 672 to 1,478 s each on 4 vCPUs (AMD EPYC, Intel Xeon).", "rough r²SCAN bands, with their saddles and descents, in our DFT code, 19 runs (174 atoms): 141 to 5,730 s each on 4 vCPUs (AMD EPYC, AMD EPYC 9755, Intel Xeon).", "r²SCAN saddle search and single point, in our DFT code (174 atoms): 258 s on 8 vCPUs (AMD EPYC).", "single points in HSE06, DD-PBE0, HISS, with the search for lower states, in our DFT code, 2 runs (174 atoms): 40 to 41 s each on one H100.", "HSE06 saddle search and single point, in our DFT code (174 atoms): 29 s on one H100.", "r²SCAN relaxation and single point, in our DFT code (174 atoms): 283 s on 8 vCPUs (AMD EPYC).", "HSE06 relaxation and single point, in our DFT code (174 atoms): 23 s on one H100.", "the whole cell's rough r²SCAN force constants, by finite differences, in our DFT code (174 atoms): 182 s on one H100.", "the whole cell's rough r²SCAN force constants, by finite differences, in our DFT code (174 atoms): 10,869 s on 4 vCPUs (AMD EPYC)."]}